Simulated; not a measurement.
{"film": "amorphous In–Zn oxide (In:Zn = 5:1)", "defect": "one added O", "series": "Added O atoms in amorphous In–Zn oxide (In:Zn = 5:1), from site to site", "method": "Plane-wave PAW DFT in our DFT code, at the one k-point (¼, ¼, ¼) and at the film's own fixed lattice. r²SCAN found the structures, with the middle of a smooth cutoff at 330 eV in the searches and then at 540 eV. HSE06, DD-PBE0 and HISS are single points at those structures, at 510 eV. DD-PBE0 has 1/ε∞ = 0.244 of exact exchange, by the film's calculated ε∞, and HISS is a double range-separated hybrid. An even number of electrons was relaxed without spin, and then tested for a lower magnetic state in r²SCAN, but in the hybrids only at a peroxide's saddles with a narrow gap. \"HSE06, relaxed\" is no single point, but has each structure converged again in HSE06. At each charge DFT relaxed starting structures about the site. Where a first round of those gave a form of the wanted sort, with an even number of electrons, a learned potential proposed more. The lowest form of that sort was taken, which needn't be the lowest in the cell. Where hops were searched, it then settled, step by step, into any lower minimum that it reaches with its charge kept, either over less than 0.2 eV or, if that minimum is no hop away, by a way no higher than its lowest hop. The film wasn't annealed about it. At −2 the added O is an oxide ion like the rest, and is taken to be the one that is left over when all O are matched to the perfect film's sites by the least movement. At 0 two O are bonded, as a peroxide. The first starts lay within about 3.5 Å of the chosen O, and were followed wherever they relaxed to. The charge −1, which has one hole within 4.2 Å of the added O, was searched from their forms. A single hole counts as trapped if two atoms have at least 0.45 of its spin in r²SCAN, by Hirshfeld's moments. r²SCAN tends to spread a hole, and to distort the film too little about it. It may find none where a hybrid would, and the hybrids' single points may bind one too weakly. That, or a missed form, would make the correlation energy U too low. So a hole was also relaxed in HSE06 directly, with the metals pushed back from one O near the defect, and the spin set there. It began from r²SCAN's lowest minimum, or from the form with no hole, and r²SCAN's starts may include its result. In \"HSE06, relaxed\", levels and comparisons between sites take the lower of the two forms, unless that hole went over 4.2 Å away. Where it's over 0.1 eV the lower, those comparisons leave out the other methods' values that involve this charge, as a film's means always do. They leave out those values in every method where HSE06's hole didn't stay at the defect, and r²SCAN's lies over 0.2 eV above one that spread or went elsewhere. A hop moves the defect by over 1.5 Å, or changes which anions are bonded to each other. It keeps its charge all the way, and in r²SCAN has a barrier back of at least 0.15 eV. Ways on which the charge leaves for a band weren't aimed at, and don't count. An oxide ion often moves by pushing on the next, so any O within 3 Å of it may make that move. But where the spare's own place moves no more than 1.5 Å, it's called a rearrangement, and isn't ranked among the ion's hops. A peroxide's paths were searched without spin, so a lower one on which its two holes part would be missed. A hop's barrier is r²SCAN's highest saddle over the start, with no zero-point energy or correction for images. Where it has several, those within 0.1 eV of that one were tested too, and some lower ones, as where its prefactor is large. So was every saddle at which a peroxide's bond is over 1.6 Å long, or shared with a third O, as the hybrids raise those. Its rate adds the waiting time over any of them that lengthens the wait by a quarter or more in some method. An untested one may still be the slowest. A rate is along that one way, and counts no time in any minimum but the start. A hop's end may fall further. A single hop may be undone, so these aren't the activation energies of diffusion. Climbing-image nudged elastic bands (NEBs) ran towards the likeliest neighbouring minima. A saddle was sought at each hump, and any that converged was relaxed down both sides, until saddles, or NEBs with no hump, joined the two ends, or a few rounds had run. The lowest hops found are given, with each sort of end in turn. Rates are from harmonic transition-state theory with quantum modes and no thermal expansion, times Skodje and Truhlar's tunnelling factor for a parabolic barrier. A prefactor is one saddle's rate divided by exp(−barrier/kT), so it includes the zero-point energy, which the barrier leaves out. Every method's rate has r²SCAN's prefactor, in which any other mode within 15 cm⁻¹ of zero counts as 15. The modes are the whole cell's, at the lower cutoff. Structures and charges are r²SCAN's. A way that was still unjoined after a few rounds of NEBs was dropped, unless those put it under every joined hop, in which case more were run. In, Ga and Zn count as bonded to O, F or N within 2.65, 2.35 and 2.5 Å, and to Cl within 0.35 more. Two anions are bonded within 2.1 Å, or 2.3 with Cl. A metal's count of O leaves out an added O₂. Its bond to O is broken or made if it passes that length by 0.15 Å on both sides.", "film's_making": "The film is modelled by 7 cubic, periodic and stoichiometric cells of 174 atoms, with no surface and no hydrogen of their own. A learned potential cooled each from a melt, at 30 K/ps from 1,900 to 700 K, at no pressure. Most compositions were cooled more slowly, but those like this one then tend to crystallise. 1 more of this film's cells was dropped for beginning to crystallise. r²SCAN relaxed the cells to zero pressure, though a cube keeps a shear stress of about 1 GPa, and aged them: it put a vacancy (neutral, and +2) or a proton at each O, or a hydride beside each metal atom, relaxed, undid that and relaxed again, and kept any form that was over 0.04 eV lower with no O–O or metal–metal bond. A wider search can still find lower ones. A sputtered or ALD film isn't made so, and its structure may differ.", "known_errors": "At 14 sites of seven such defects in two compositions, r²SCAN's search was repeated with about twice the starts and paths. Two, of F and Cl in an O's place, found lower starts and hadn't ended. Of the others' 14 lowest barriers, eight stayed within 0.05 eV, and six fell, by 3 to 23%, so a lower hop is often missed. Converged again in cells four times as large, in r²SCAN at the lower cutoff, 13 barriers moved by 0.06 eV (root mean square; 4% of their mean), and one of them by about 20%. Another, which moves 26 atoms, didn't converge there. At the same structures, 94 r²SCAN barriers, none of them O₂'s, differed in VASP by 0.05 eV (root mean square; 4% of their mean), and the oxide ion's by 9%. Against the RPA at the same structures, 131 barriers of F, Cl, N₂ and the oxide ion differed by 8% in r²SCAN, 4% in HSE06, 5% in DD-PBE0 and 14% in HISS (root mean squares, over their mean of 1.3 eV). But 31 of a peroxide were on average 5% under the RPA's in r²SCAN, and 28% over it in HSE06, 33% in DD-PBE0 and 55% in HISS. These defects' prefactors weren't tested, and nor was the harmonic approximation.", "lab_check": "We know of no measured barrier or rate that is surely this defect's, so these values are unchecked.", "cell": {"atoms": "In60 Zn12 O102", "side_Å": 13.26, "film's_density_g/cm³": 6.63}, "site": "cell 7, site 89, an O that was chosen at random, apart from its cell's others", "charges": [{"charge": "−2", "start": {"it_is": "an oxide ion", "its_anions": [{"atom": "O", "its_metals_(and_how_many_O_each_has)": "In at 2.05 Å (5 O), In at 2.06 Å (6 O), In at 2.12 Å (6 O)", "Bader_charge_e": -1.3}]}, "search": "43 relaxations at neighbouring places, 20 NEBs and 22 saddles, some of which may be the same", "hops": [{"hop": "the spare oxide ion moves on", "the_spare's_place_moves,_whichever_O_takes_it,_by_Å": 5.83, "saddles_on_the_way": 1, "film's_change": {"furthest_move": "O by 1.57 Å", "move_over_0.5_Å": "5 O", "bonds_broken": "4 In–O", "bonds_made": "5 In–O and 2 Zn–O"}, "saddle": {"its_unstable_mode_moves_most": "O", "moving_O's_metals": "In at 2.05 Å (5 O), In at 2.07 Å (6 O), In at 2.33 Å (6 O)", "atoms_within_3.5_Å_of_the_moving_O_xyz": "O 0.00 0.00 0.00; In -1.63 1.23 0.00; In 1.19 -1.64 -0.45; In 1.61 1.13 1.25; O -0.03 2.71 0.34; O 2.70 -0.52 0.41; In -0.97 -1.09 2.47; O 0.53 0.26 2.84; O -2.79 -0.23 1.18; O 0.73 -2.66 1.66; In 1.36 0.54 -2.92; O -0.18 -3.17 -1.08; O 1.41 -1.53 -2.70", "imaginary_wavenumber_cm⁻¹": 102}, "end": {"it_is": "an oxide ion", "its_anions": [{"atom": "O", "its_metals_(and_how_many_O_each_has)": "In at 2.10 Å (6 O), In at 2.11 Å (5 O), Zn at 2.21 Å (5 O), In at 2.29 Å (6 O)", "Bader_charge_e": -1.27}]}, "end_over_the_start_eV": {"r²SCAN": 0.65, "HSE06": 0.71, "DD-PBE0": 0.7, "HISS": 0.85, "HSE06, relaxed": 0.68}, "barrier_eV": {"r²SCAN": 0.86, "HSE06": 0.81, "DD-PBE0": 0.81, "HISS": 0.81, "HSE06, relaxed": 0.8}, "barrier's_range_across_methods": {"eV": 0.06, "percent_of_their_mean": 7}, "zero-point_change_eV": 0.0, "rates": {"100 °C": {"prefactor_THz": 62.0, "log10_of_the_rate_per_second": {"r²SCAN": 2.2, "HSE06": 2.9, "DD-PBE0": 2.9, "HISS": 2.9, "HSE06, relaxed": 3.0}, "range_in_decades": 0.8}, "250 °C": {"prefactor_THz": 73.0, "log10_of_the_rate_per_second": {"r²SCAN": 5.6, "HSE06": 6.1, "DD-PBE0": 6.1, "HISS": 6.1, "HSE06, relaxed": 6.1}, "range_in_decades": 0.5}, "400 °C": {"prefactor_THz": 78.0, "log10_of_the_rate_per_second": {"r²SCAN": 7.5, "HSE06": 7.8, "DD-PBE0": 7.8, "HISS": 7.8, "HSE06, relaxed": 7.9}, "range_in_decades": 0.4}}, "notes": ["In HISS there is little or no barrier back, so the end wouldn't last."]}, {"hop": "the spare oxide ion moves on", "the_spare's_place_moves,_whichever_O_takes_it,_by_Å": 5.03, "saddles_on_the_way": 4, "film's_change": {"furthest_move": "O by 2.08 Å", "move_over_0.5_Å": "7 O and 1 In", "bonds_broken": "4 In–O and 1 Zn–O", "bonds_made": "6 In–O and 1 Zn–O"}, "saddle": {"its_unstable_mode_moves_most": "O", "moving_O's_metals": "In at 2.02 Å (5 O), In at 2.02 Å (6 O)", "atoms_within_3.5_Å_of_the_moving_O_xyz": "O 0.00 0.00 0.00; In 1.72 -0.28 -1.03; In -1.10 0.27 1.68; O -1.03 -1.98 -1.55; O 1.60 1.85 -1.27; O 0.48 1.83 2.08; O 0.36 -1.11 2.63; O 1.80 -2.47 -0.82; O -3.00 0.72 0.75; In 1.55 -2.47 1.41; In -0.28 2.71 -1.87; O -1.57 1.12 -2.69; In 1.79 2.79 0.74", "imaginary_wavenumber_cm⁻¹": 99}, "end": {"it_is": "an oxide ion", "its_anions": [{"atom": "O", "its_metals_(and_how_many_O_each_has)": "In at 2.09 Å (6 O), In at 2.13 Å (5 O), In at 2.31 Å (7 O)", "Bader_charge_e": -1.25}]}, "end_over_the_start_eV": {"r²SCAN": 0.84, "HSE06": 0.78, "DD-PBE0": 0.79, "HISS": 0.78, "HSE06, relaxed": 0.79}, "barrier_eV": {"r²SCAN": 1.02, "HSE06": 0.93, "DD-PBE0": 0.93, "HISS": 0.86, "HSE06, relaxed": 0.94}, "barrier's_range_across_methods": {"eV": 0.16, "percent_of_their_mean": 17}, "zero-point_change_eV": 0.05, "rates": {"100 °C": {"prefactor_THz": 0.28, "log10_of_the_rate_per_second": {"HSE06": -1.1, "DD-PBE0": -1.1, "HISS": -0.2, "HSE06, relaxed": -1.2}, "range_in_decades": 1.0}, "250 °C": {"prefactor_THz": 0.35, "log10_of_the_rate_per_second": {"HSE06": 2.6, "DD-PBE0": 2.6, "HISS": 3.2, "HSE06, relaxed": 2.5}, "range_in_decades": 0.7}, "400 °C": {"prefactor_THz": 0.39, "log10_of_the_rate_per_second": {"HSE06": 4.7, "DD-PBE0": 4.6, "HISS": 5.1, "HSE06, relaxed": 4.6}, "range_in_decades": 0.6}}, "notes": ["At the saddle, in r²SCAN, the highest filled level lies over the conduction edge or within 0.3 eV of it, so in a larger cell the band may take its electrons.", "At the end, in r²SCAN, the highest filled level lies over the conduction edge or within 0.3 eV of it, so in a larger cell the band may take its electrons."]}], "barriers_of_the_other_hops_that_were_found,_in_r²SCAN_at_the_lower_cutoff_eV": [1.56, 1.7, 2.08], "notes": ["While its hops were searched, it settled 0.25 eV under the first search's lowest form, in r²SCAN, and they start from there.", "In r²SCAN, another charge's lowest form lies under the top of every hop that was found, so it may sooner change its charge. Doing so in place may take more."]}, {"charge": "0", "start": {"it_is": "a peroxide ion", "bonds": ["O–O at 1.488 Å"], "its_anions": [{"atom": "O", "its_metals_(and_how_many_O_each_has)": "In at 2.26 Å (5 O), In at 2.33 Å (6 O)", "Bader_charge_e": -0.68}, {"atom": "O", "its_metals_(and_how_many_O_each_has)": "Zn at 2.06 Å (4 O), In at 2.29 Å (6 O), In at 2.36 Å (6 O)", "Bader_charge_e": -0.73}]}, "search": "36 relaxations at neighbouring places, 22 NEBs and 27 saddles, some of which may be the same", "hops": [{"hop": "the O–O bond passes to another pair of O", "saddles_on_the_way": 3, "film's_change": {"furthest_move": "O by 2.25 Å", "move_over_0.5_Å": "2 O", "bonds_broken": "4 In–O", "bonds_made": "4 In–O and 1 Zn–O"}, "saddle": {"its_unstable_mode_moves_most": "O", "bonds": ["O–O at 1.978 Å", "O–O at 2.014 Å"], "its_anions": [{"atom": "O", "its_metals_(and_how_many_O_each_has)": "In at 2.15 Å (6 O), Zn at 2.18 Å (5 O), In at 2.19 Å (6 O), In at 2.25 Å (5 O)", "Bader_charge_e": -1.02}, {"atom": "O", "its_metals_(and_how_many_O_each_has)": "Zn at 2.06 Å (5 O), In at 2.17 Å (6 O), In at 2.40 Å (6 O)", "Bader_charge_e": -0.72}, {"atom": "O", "its_metals_(and_how_many_O_each_has)": "In at 2.10 Å (5 O), Zn at 2.12 Å (5 O), In at 2.17 Å (6 O)", "Bader_charge_e": -1.05}], "moving_O's_metals": "Zn at 2.06 Å (5 O), In at 2.17 Å (6 O), In at 2.40 Å (6 O)", "atoms_within_3.5_Å_of_the_moving_O_xyz": "O 0.00 0.00 0.00; O -1.27 1.19 0.94; O 1.03 -1.28 -1.17; Zn -1.01 -1.63 -0.75; In 0.57 0.65 1.99; In -1.43 1.52 -1.19; O -2.66 -0.23 -0.89; O 0.23 1.51 -2.56; O -0.69 -0.74 3.17; O -1.42 -3.06 0.60; O 2.12 -0.72 2.62; In -3.25 0.15 1.14; O -1.33 -1.80 -2.66", "imaginary_wavenumber_cm⁻¹": 254}, "end": {"it_is": "a peroxide ion", "bonds": ["O–O at 1.545 Å"], "its_anions": [{"atom": "O", "its_metals_(and_how_many_O_each_has)": "In at 2.18 Å (6 O), In at 2.22 Å (5 O), Zn at 2.27 Å (5 O), In at 2.45 Å (6 O)", "Bader_charge_e": -0.76}, {"atom": "O", "its_metals_(and_how_many_O_each_has)": "In at 2.08 Å (6 O), Zn at 2.22 Å (5 O), In at 2.42 Å (6 O)", "Bader_charge_e": -0.7}]}, "end_over_the_start_eV": {"r²SCAN": 0.79, "HSE06": 0.7, "DD-PBE0": 0.71, "HISS": 0.62, "HSE06, relaxed": 0.67}, "barrier_eV": {"r²SCAN": 1.15, "HSE06": 1.53, "DD-PBE0": 1.55, "HISS": 1.81, "HSE06, relaxed": 1.5}, "barrier's_range_across_methods": {"eV": 0.66, "percent_of_their_mean": 44}, "zero-point_change_eV": -0.02, "rates": {"100 °C": {"prefactor_THz": 7.4, "log10_of_the_rate_per_second": {"r²SCAN": -2.7, "HSE06": -7.8, "DD-PBE0": -8.0, "HISS": -11.6, "HSE06, relaxed": -7.4}, "range_in_decades": 8.9}, "250 °C": {"prefactor_THz": 6.8, "log10_of_the_rate_per_second": {"r²SCAN": 1.8, "HSE06": -1.9, "DD-PBE0": -2.1, "HISS": -4.6, "HSE06, relaxed": -1.6}, "range_in_decades": 6.4}, "400 °C": {"prefactor_THz": 6.6, "log10_of_the_rate_per_second": {"r²SCAN": 4.2, "HSE06": 1.3, "DD-PBE0": 1.2, "HISS": -0.7, "HSE06, relaxed": 1.6}, "range_in_decades": 5.0}}}], "barriers_of_the_other_hops_that_were_found,_in_r²SCAN_at_the_lower_cutoff_eV": [1.32, 1.51, 1.65, 2.15], "notes": ["In r²SCAN, HSE06, DD-PBE0, HISS and relaxed HSE06, another charge's lowest form lies under the top of every hop that was found, so it may sooner change its charge in a film that has free electrons. Doing so in place may take more."]}], "note_on_the_runs": "A run of rough relaxations has up to four, with the time of all and the steps of the longest.", "run_times": ["rough r²SCAN relaxations of a search, in our DFT code, 21 runs (175 atoms): 206 to 2,302 s each on 4 vCPUs (AMD EPYC, Intel Xeon).", "rough r²SCAN bands, with their saddles and descents, in our DFT code, 42 runs (175 atoms): 141 to 6,129 s each on 4 vCPUs (AMD EPYC, Intel Xeon).", "r²SCAN saddle search and single point, in our DFT code, 3 runs (175 atoms): 242 to 320 s each on 8 vCPUs (AMD EPYC).", "single points in HSE06, DD-PBE0, HISS, with the search for lower states, in our DFT code, 6 runs (175 atoms): 39 to 47 s each on one H100.", "HSE06 saddle search and single point, in our DFT code, 3 runs (175 atoms): 31 to 37 s each on one H100.", "r²SCAN relaxation and single point, in our DFT code, 3 runs (175 atoms): 591 to 841 s each on 8 vCPUs (Intel Xeon).", "HSE06 relaxation and single point, in our DFT code, 3 runs (175 atoms): 23 to 30 s each on one H100.", "the whole cell's rough r²SCAN force constants, by finite differences, in our DFT code, 5 runs (175 atoms): 200 to 250 s each on one H100."]}